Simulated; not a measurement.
{"property": "local vibrational modes of a defect", "host": "silicon", "formula": "Si", "defect": "Sn on a site of Si paired with an interstitial C", "symbol": "Sn_Si–C_i", "charge": "0", "space_group_of_the_host": "Fd-3m", "series": ["Local modes of an interstitial C paired with another defect, in silicon", "Local modes of Sn_Si–C_i in silicon, by charge", "Local modes of Sn_Si–C_i(0) across hosts"], "method": "Every value is calculated by DFT, and not measured, in the plane-wave PAW program VASP 6.6.1, and is in the meta-GGA r²SCAN unless it's under another method's name. The cell has 216 sites, on the lattice of r²SCAN in our DFT code, with one mean-value k-point, a cutoff of 500 eV and the PAW files C_GW_new, Si and Sn_d. Each run began with a rough one in PBEsol. The form and spin that it starts from were the lowest at this charge in HSE06, in a search of many sites, shapes and spins in our DFT code, on an earlier build, in which this charge is stable for some Fermi levels. That leaves out states whose carrier spreads into the host's bands. Such a search misses a lower form in about 4% of cases. r²SCAN relaxed that start, and moved the light atom (C#1) by ±0.02 Å along three axes. The other force constants began as the perfect supercell's in r²SCAN, with guessed springs for new bonds. Those that a local mode needs were then calculated, by further moves along it, until at least 95% of it lay along calculated moves. That analysis is by our own code. To compare methods, r²SCAN, the screened hybrid HSE06 and the GGAs PBEsol and RPBE were each set to relax the defect in a cell of 64 sites with one k-point, and to move it there along the highest of those modes, up to three (only the highest of a degenerate set), allowing for a small change in their shape. All keep that one lattice. Each method's own would change its values. There is no dispersion term, spin–orbit coupling, temperature or zero-point expansion of the lattice.", "lab_check": "For modes of heavier atoms, r²SCAN passed a check against 45 measured lines in semiconductors, with none in an oxide. It found no mode for one. Its harmonic values of the rest were 2.0% off on average and 9% at worst, and its changes between defects in one host were 8% off, with the right sign in 269 of the 270 that were over 3%. HSE06 was about 2% off, and PBEsol and RPBE 3 to 4% too low. Over both H and heavier atoms, 45 isotope shifts were 4.6% off. Most of the measured lines were read in abstracts, reviews and tables, and no mode in a gap of the host's bands was among them.", "known_error": "In four defects in silicon, a 2×2×2 k-mesh changed the local modes in this cell by at most 1.3%. But it changed the two of H beside Pt by 6% and 25%, and H beside Ag didn't converge on it, so a defect with a deep level and a soft bond can be much further off. Harder PAW files at 950 eV changed 115 defects' modes by 0.5% on average and 7% at most. Moving every atom changed three defects' by at most 0.2%. A mode near a band's edge can count as local in one cell and not in another, and one can be missed if it's weakly localised, above all in a gap, or if it lies mostly on a displaced neighbour. Under 1,000 cm⁻¹ HSE06's values, which come from its forces, are now and then rough. ", "definitions": "A local mode here lies outside the perfect crystal's phonon bands (over 1% above their top, or in a gap and 2.5% clear of them), and has at least 30% of its kinetic energy on the light atoms and their neighbours. The defect's other atoms may have modes of their own, which are given apart, and only where they were calculated and lie over 2% above the bands. The point group is that of the atoms within about 3 Å of the defect, to 0.05 Å. Modes that it makes degenerate are given as one, at their mean, since the cell's shape and its k-points can split them, and can lower the point group too. Wavenumbers are harmonic unless they're called anharmonic, and are for each element's commonest isotope. Whether a mode shows in infrared absorption or Raman scattering isn't calculated. A light atom's force constants and own wavenumbers are with every other atom held, along its three principal axes, and aren't lines of a spectrum. Its quartiles are those of the wavenumbers among which its kinetic energy along that axis is shared once all atoms move. Inside the host's bands these are rough, since they rest mostly on the perfect crystal's force constants, and are no sharp lines. A small v is a vacancy.", "structure_in_r²SCAN": {"shape": "One C lies between the sites, with 3 Si at 1.74 to 1.79 Å. One Sn lies 0.32 Å from a 4-fold site of Si, with 4 Si at 2.55 to 2.68 Å. Those two atoms are 3.87 Å apart.", "point_group": "Cs", "atoms_Å": {"C#1": "0.000 0.000 0.000", "Si#2": "0.294 -0.303 1.689", "Si#3": "1.190 -1.178 -0.617", "Si#4": "-1.207 1.225 -0.501", "Sn#5": "2.622 -2.613 1.135"}, "largest_force_left_eV/Å": 0.005}, "electrons_in_r²SCAN": {"net_spin_μB": 0, "least_gap_within_one_spin_at_the_k_point_eV": 0.6, "energies_of_other_net_spins_above_it_unrelaxed_with_64_sites_and_one_k_point_eV": {"2 μB": 0.46}}, "top_of_the_host's_phonon_bands_in_r²SCAN": "519 cm⁻¹, from the force constants of a perfect cell of 216 sites.", "local_modes": [{"r²SCAN_wavenumber_cm⁻¹": 1053, "degeneracy": 1, "lies": "103% above the host's phonon bands", "shares_of_its_kinetic_energy": {"C#1": 0.82, "Si#4": 0.07, "Si#2": 0.06, "Si#3": 0.04}, "moves_for_a_longest_of_1": {"C#1": "0.63 -0.64 0.44", "Si#2": "-0.03 0.03 -0.18", "Si#3": "-0.10 0.10 0.05", "Si#4": "-0.13 0.13 -0.05"}, "changes_of_bonds_with_those_moves": {"C#1–Si#2": -0.83, "C#1–Si#3": -0.84, "C#1–Si#4": 1.18}, "direction_of_C#1's_move": "9° from a ⟨111⟩ direction", "isotopes_in_r²SCAN": [{"change": "¹³C in place of ¹²C at C#1", "wavenumber_cm⁻¹": 1019, "shift_cm⁻¹": -33.9}], "by_method_with_64_sites_and_one_k_point_cm⁻¹": {"r²SCAN": 1056, "HSE06": 1063, "PBEsol": 1044, "RPBE": 1048}, "methods'_range_as_%_of_their_mean": 1.8}, {"r²SCAN_wavenumber_cm⁻¹": 883, "degeneracy": 1, "lies": "70% above the host's phonon bands", "shares_of_its_kinetic_energy": {"C#1": 0.73, "Si#2": 0.18, "Si#3": 0.07}, "moves_for_a_longest_of_1": {"C#1": "0.34 -0.33 -0.88", "Si#2": "0.04 -0.04 0.32", "Si#3": "-0.13 0.13 0.09", "Si#4": "-0.05 0.05 -0.01"}, "changes_of_bonds_with_those_moves": {"C#1–Si#2": 1.07, "C#1–Si#3": -0.95, "C#1–Si#4": 0.27}, "direction_of_C#1's_move": "27° from a ⟨111⟩ direction", "isotopes_in_r²SCAN": [{"change": "¹³C in place of ¹²C at C#1", "wavenumber_cm⁻¹": 858, "shift_cm⁻¹": -25.3}, {"change": "³⁰Si in place of ²⁸Si at Si#2", "wavenumber_cm⁻¹": 878, "shift_cm⁻¹": -5.4}], "by_method_with_64_sites_and_one_k_point_cm⁻¹": {"r²SCAN": 900, "HSE06": 913, "PBEsol": 852, "RPBE": 851}, "methods'_range_as_%_of_their_mean": 7.1}, {"r²SCAN_wavenumber_cm⁻¹": 533, "degeneracy": 1, "lies": "3% above the host's phonon bands", "motion": "It's mostly a motion of other atoms, with under a tenth of its kinetic energy on C#1.", "shares_of_its_kinetic_energy": {"Si#4": 0.33, "Si#3": 0.31, "Si#2": 0.14}, "moves_for_a_longest_of_1": {"C#1": "0.02 -0.05 0.26", "Si#2": "0.06 -0.10 0.65", "Si#3": "0.58 -0.56 -0.54", "Si#4": "-0.64 0.71 -0.31"}, "changes_of_bonds_with_those_moves": {"C#1–Si#2": 0.39, "C#1–Si#3": 0.98, "C#1–Si#4": 1.12}, "by_method_with_64_sites_and_one_k_point_cm⁻¹": {"r²SCAN": 539, "HSE06": 545, "PBEsol": 527, "RPBE": 532}, "methods'_range_as_%_of_their_mean": 3.3}], "light_atoms_in_r²SCAN": [{"atom": "C#1", "neighbours_Å": {"Si#2": 1.741, "Si#3": 1.784, "Si#4": 1.791}, "principal_axes": [{"axis": "0.64 -0.65 0.40", "force_constant_eV/Å²": 40.7, "own_wavenumber_cm⁻¹": 961, "quartiles_cm⁻¹": [1050, 1050, 1050]}, {"axis": "-0.29 0.28 0.92", "force_constant_eV/Å²": 26.0, "own_wavenumber_cm⁻¹": 768, "quartiles_cm⁻¹": [430, 880, 880]}, {"axis": "0.71 0.71 0.01", "force_constant_eV/Å²": 1.56, "own_wavenumber_cm⁻¹": 188, "quartiles_cm⁻¹": [90, 180, 230]}]}], "bonds_by_method_with_64_sites_and_one_k_point_Å": {"mean from C#1 to Si#2, Si#3 and Si#4": {"r²SCAN": 1.768, "HSE06": 1.766, "PBEsol": 1.779, "RPBE": 1.779}}, "host_crystal": {"primitive_cell_Å": ["0.0000 2.7221 -2.7221", "-2.7221 -2.7221 0.0000", "0.0000 2.7221 2.7221"], "supercell_matrices": {"216 sites": [[-3, -6, -3], [-3, 0, 3], [-3, 0, -3]], "64 sites": [[-2, -4, -2], [-2, 0, 2], [-2, 0, -2]]}}, "run_times": ["r²SCAN relaxation, force constants and local modes, in VASP, in the main cell (217 atoms): 2,504 s on 32 vCPUs (Intel Xeon).", "r²SCAN relaxation and displacements, in VASP, in the small cell (65 atoms): 361 s on 16 vCPUs (AMD EPYC).", "HSE06 relaxation and displacements, in VASP, in the small cell (65 atoms): 727 s on 16 vCPUs (Intel Xeon).", "PBEsol relaxation and displacements, in VASP, in the small cell (65 atoms): 224 s on 16 vCPUs (AMD EPYC).", "RPBE relaxation and displacements, in VASP, in the small cell (65 atoms): 220 s on 16 vCPUs (AMD EPYC).", "r²SCAN single point at another spin, in VASP, in the small cell (65 atoms): 67 s on 16 vCPUs (AMD EPYC)."]}